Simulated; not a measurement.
{"subject": "Segregation of Cu to the Σ5 (210)[001] symmetric tilt boundary of Mo (bcc)", "series": ["Guests at the Σ5 (210)[001] symmetric tilt boundary of Mo (bcc), in which the guest changes", "Cu at the grain boundaries of Mo (bcc), in which the boundary changes", "Cu at the Σ5 (210)[001] symmetric tilt boundary of bcc metals, in which the host changes"], "method": "Plane-wave PAW r²SCAN, at a cutoff of 450 eV, with no spin–orbit coupling, zero-point energy or entropy. The periodic cell has 146 sites and one guest for every 0.89 nm² of the boundary, 7.0 Å from its images. Its size is fixed, and its second boundary, whose atoms are held, is 13.1 Å away. The learned potential PET-MAD proposed forms at the boundary from 38 starts. r²SCAN relaxed 8 of those forms, mostly the likeliest to be lowest. The perfect crystal, in a cell of 128 sites, was searched likewise. The starts had the guest both on sites and in holes, and an atom that it replaces goes to the perfect crystal. A guest beside a vacancy wasn't tried, and a large one may lie lower there. Relaxations ran to 0.015 eV/Å, looser than the program's default, on 4 k-points with a Gaussian smearing of 0.25 eV. Each energy is a single point on 24 k-points, at a smearing of 0.15 eV, with a search for lower electronic states, extrapolated to no smearing. In those the program solves a few k-points and interpolates to the rest, which isn't its default, and the search's trials take a coarser mesh. The other cells' meshes are about as dense. The other methods are such single points on r²SCAN's lowest structures, scaled to their own volume of Mo: PBEsol (360 eV, lengths × 0.9932) and RPBE (360 eV, lengths × 1.008). Neighbours are an element's atoms up to 1.25 times as far as its nearest. A segregation energy is a form's energy less that of the guest's lowest form in the perfect crystal, so a negative one means that the boundary binds it. Whether the guest would dissolve or precipitate isn't tested.", "known_errors": "In our tests on 14 cases in metals, twice the area moved the lowest segregation energy by 0.04 eV on average (6% of the mean size, and at most 0.20 eV), and the change in the work of separation by 0.05 eV on average (5% of the mean size, and at most 0.39 eV). Harder searches on other potentials found a form over 0.05 eV lower, in the bulk or at the boundary, in none of 40 random cases, and on the faces in 1 of 40.", "lab_check": "This sort missed its lab check, of segregation energies in metals. Differences between guests' enthalpies in one metal were off by 0.43 eV, or 139% of their measured size. The median of three of our higher-energy boundaries stood for a polycrystal. Ours is the lowest site's energy at 0 K, while a measurement is made hot, and averages over many sites.", "clean_boundary": {"method": "r²SCAN", "crystal": "bcc", "sigma": 5, "disorientation_deg": 36.87, "energy_J_m2": 2.16, "excess_volume_A": 0.24, "work_of_separation_J_m2": 4.6, "roomiest_hole_radius_A": 2.07, "roomiest_hole_radius_in_the_bulk_A": 1.76, "repeat_in_coincidence_cells": 4, "found_by": "A search of 8,089 trials on interatomic potentials, ranked by the learned PET-MAD, varied the grains' slide, the boundary's number of atoms and its repeat, at the crystal's composition. r²SCAN relaxed the lowest candidates, and this is the lowest of those that ended soundly, or the simplest that ties with it. Another form lies within 3% of its energy."}, "in_the_perfect_crystal": [{"form": "in place of Mo", "r²SCAN": {"site_without_the_guest": {"neighbours": "14 Mo at a mean 2.91 Å", "Voronoi_volume_A3": 15.6}, "guest_to_neighbours_A": {"Mo": [2.74, 2.75, 2.75, 2.75, 2.75, 2.75, 2.75, 2.75, 3.1, 3.1, 3.1, 3.1, 3.1, 3.1]}, "guest_Voronoi_volume_A3": 15.7, "largest_move_of_the_host_A": 0.05, "guest_Bader_charge_e": -0.36}}], "at_the_boundary": [{"form": "in place of Mo, 0.3 Å from the plane", "such_places_per_nm2": 2.25, "r²SCAN": {"site_without_the_guest": {"neighbours": "9 Mo at a mean 2.73 Å", "Voronoi_volume_A3": 15.8}, "guest_off_that_site_A": 0.49, "guest_to_neighbours_A": {"Mo": [2.49, 2.5, 2.53, 2.56, 2.56, 2.69, 2.71, 2.79, 2.84, 2.87]}, "guest_Voronoi_volume_A3": 14.2, "largest_move_of_the_host_A": 0.31, "guest_Bader_charge_e": -0.62, "segregation_energy_eV": -1.05}}, {"form": "in place of Mo, 0.6 Å from the plane", "such_places_per_nm2": 2.25, "r²SCAN": {"site_without_the_guest": {"neighbours": "9 Mo at a mean 2.75 Å", "Voronoi_volume_A3": 16.4}, "guest_off_that_site_A": 0.73, "guest_to_neighbours_A": {"Mo": [2.49, 2.5, 2.54, 2.56, 2.56, 2.68, 2.71, 2.79, 2.83, 2.87]}, "guest_Voronoi_volume_A3": 14.2, "largest_move_of_the_host_A": 0.68, "guest_Bader_charge_e": -0.62, "segregation_energy_eV": -1.04}}, {"form": "in place of Mo, 0.6 Å from the plane", "such_places_per_nm2": 1.13, "r²SCAN": {"site_without_the_guest": {"neighbours": "8 Mo at a mean 2.70 Å", "Voronoi_volume_A3": 16.4}, "guest_off_that_site_A": 1.03, "guest_to_neighbours_A": {"Mo": [2.48, 2.51, 2.53, 2.56, 2.58, 2.67, 2.73, 2.8, 2.83, 2.87]}, "guest_Voronoi_volume_A3": 14.2, "largest_move_of_the_host_A": 0.85, "guest_Bader_charge_e": -0.62, "segregation_energy_eV": -1.02}}, {"form": "in place of Mo, 2.5 Å from the plane (the tightest site)", "such_places_per_nm2": 2.25, "r²SCAN": {"site_without_the_guest": {"neighbours": "13 Mo at a mean 2.85 Å", "Voronoi_volume_A3": 15.2}, "guest_to_neighbours_A": {"Mo": [2.58, 2.59, 2.66, 2.67, 2.75, 2.75, 2.81, 2.81, 2.89, 2.98, 3.09, 3.1]}, "guest_Voronoi_volume_A3": 15.1, "largest_move_of_the_host_A": 0.2, "guest_Bader_charge_e": -0.45, "segregation_energy_eV": -0.67}}, {"form": "in place of Mo, 2.5 Å from the plane", "such_places_per_nm2": 2.25, "r²SCAN": {"site_without_the_guest": {"neighbours": "13 Mo at a mean 2.86 Å", "Voronoi_volume_A3": 15.4}, "guest_to_neighbours_A": {"Mo": [2.58, 2.59, 2.66, 2.66, 2.75, 2.75, 2.81, 2.81, 2.89, 2.97, 3.09, 3.1]}, "guest_Voronoi_volume_A3": 15.1, "largest_move_of_the_host_A": 0.51, "guest_Bader_charge_e": -0.45, "segregation_energy_eV": -0.64}}, {"form": "in place of Mo, 2.3 Å from the plane", "such_places_per_nm2": 2.25, "r²SCAN": {"site_without_the_guest": {"neighbours": "12 Mo at a mean 2.89 Å", "Voronoi_volume_A3": 16.3}, "guest_to_neighbours_A": {"Mo": [2.58, 2.59, 2.66, 2.66, 2.75, 2.75, 2.81, 2.81, 2.89, 2.96, 3.09, 3.11]}, "guest_Voronoi_volume_A3": 15.1, "largest_move_of_the_host_A": 1.31, "guest_Bader_charge_e": -0.45, "segregation_energy_eV": -0.61}}, {"form": "in place of Mo, 1.4 Å from the plane (the roomiest site)", "such_places_per_nm2": 2.25, "r²SCAN": {"site_without_the_guest": {"neighbours": "15 Mo at a mean 3.06 Å", "Voronoi_volume_A3": 18.1}, "guest_off_that_site_A": 0.36, "guest_to_neighbours_A": {"Mo": [2.83, 2.84, 2.85, 2.87, 2.92, 3.02, 3.03, 3.04, 3.05, 3.06, 3.1, 3.12, 3.17]}, "guest_Voronoi_volume_A3": 18.3, "largest_move_of_the_host_A": 0.08, "guest_Bader_charge_e": -0.29, "segregation_energy_eV": -0.27}}], "lowest_form": {"segregation_energy_eV": {"r²SCAN": -1.05, "PBEsol": -0.99, "RPBE": -0.9}, "agreement": "The methods agree on the sign. In r²SCAN, PBEsol and RPBE the boundary binds the guest. They span 0.15 eV, or 14% of the largest."}, "cohesion": {"method": "The cell is parted at the weakest cut that was found for the clean boundary (others may be as weak) by 13 Å of vacuum, with a dipole correction, and relaxed. The change in the work of separation is the guest's energy on the faces less that in its lowest form at the boundary (Rice and Wang's measure), so a positive one strengthens it and a negative one embrittles it. This is ideal brittle parting, with no plasticity, and it matters only as far as the guest gathers there. r²SCAN relaxed 3 of the potential's forms on the faces. Some places that would also draw an added Mo atom out of the perfect crystal aren't counted for an added guest.", "lab_check": "This sort passed its lab check, of the sign of a guest's effect on cohesion in metals. Most of those measurements are loose, and the size of the change is unchecked.", "with_the_guest_in_its_lowest_form_on_or_just_under_either_face": {"form": "in place of Mo, in the outermost plane of a face", "r²SCAN": {"site_without_the_guest": {"neighbours": "7 Mo at a mean 2.77 Å"}, "guest_to_neighbours_A": {"Mo": [2.58, 2.58, 2.67, 2.67, 2.92, 3.04, 3.05, 3.1]}, "largest_move_of_the_host_A": 0.07, "guest_Bader_charge_e": -0.38, "change_in_work_function_eV": 0.06, "segregation_energy_eV": -1.76}, "change_in_work_of_separation_eV_per_guest": {"r²SCAN": -0.71, "PBEsol": -0.74, "RPBE": -0.82}, "at_this_coverage": {"r²SCAN": {"J_m2": -0.13, "percent_of_the_clean_work": -2.8}}, "agreement": "The methods agree on the sign. In r²SCAN, PBEsol and RPBE it lowers the work of separation of the boundary. They span 0.11 eV, or 13% of the largest."}, "with_the_guest_left_where_that_cut_finds_it": "the same form"}, "structure": {"about": "The lowest form at the boundary, relaxed in r²SCAN, in Å, from the guest outwards. The boundary is normal to z.", "cell": [[12.603, 0.0, 0.0], [0.0, 7.045, 0.0], [0.0, 0.0, 26.192]], "atoms": "Cu 0.00 0.00 0.00; Mo 2.36 0.48 0.64; Mo -2.39 0.45 0.59; Mo -1.55 0.71 -1.87; Mo 0.02 -1.99 1.60; Mo 1.63 0.70 -1.85; Mo -1.53 -2.16 -0.46; Mo 1.60 -2.14 -0.46; Mo 0.01 0.81 2.67; Mo 0.03 2.72 -0.81; Mo 0.03 -1.44 -2.48; Mo -1.56 2.84 2.05; Mo 1.59 2.85 2.06; Mo -3.17 -1.98 1.60; Mo 3.21 -1.98 1.61; Mo 0.04 1.41 -3.86; Mo -1.57 -1.31 3.59; Mo 1.60 -1.31 3.59; Mo -3.09 -1.43 -2.48; Mo 3.17 -1.43 -2.47; Mo -3.15 2.77 -0.85; Mo 3.22 2.76 -0.83; Mo -3.18 0.79 2.97; Mo 3.20 0.80 3.00; Mo -1.53 -0.73 -4.59; Mo 1.62 -0.73 -4.58; Mo -1.53 3.48 -3.14; Mo 1.61 3.48 -3.12; Mo -4.62 0.70 -1.74; Mo 4.95 0.40 0.82; Mo -5.00 0.40 0.76; Mo 4.73 0.70 -1.70; Mo -4.68 -2.03 -0.45; Mo -3.12 1.42 -3.86; Mo 4.75 -2.02 -0.44; Mo 3.20 1.42 -3.84; Mo -1.54 1.49 4.96; Mo 1.57 1.50 4.97; Mo 0.01 -3.48 4.23; Mo 0.02 -0.63 5.65; Mo -4.70 2.86 2.06; Mo 4.73 2.87 2.07; Mo 0.04 -2.83 -5.27; Mo -4.73 -1.34 3.65; Mo 4.76 -1.34 3.66; Mo -3.13 -3.47 4.27; Mo 3.16 -3.46 4.29; Mo 1.61 2.11 -5.97; Mo -1.53 2.12 -5.99; Mo -3.13 -0.65 5.71; Mo -4.68 -0.72 -4.54; Mo 3.16 -0.64 5.73; Mo -4.68 3.49 -3.10; Mo 4.77 -0.71 -4.53; Mo 4.77 3.49 -3.08; Mo 0.04 0.01 -6.69; Mo -3.11 -2.82 -5.26; Mo 3.19 -2.82 -5.24; Mo -6.28 -2.04 1.62; Mo -6.26 -1.41 -2.46; Mo -6.28 2.75 -0.82; Mo -6.29 0.80 3.05; Mo -4.71 1.49 5.03; Mo 4.74 1.49 5.04; Mo -1.56 -2.75 6.38; Mo 1.59 -2.75 6.38; Mo -3.10 0.01 -6.68; Mo 3.19 0.02 -6.66; Mo 0.02 2.18 7.07; Mo -6.26 1.42 -3.81; Mo 1.62 -2.09 -7.37; Mo -1.53 -2.09 -7.40; Mo -4.68 2.12 -5.94; Mo 4.77 2.12 -5.92; Mo -1.56 0.07 7.80; Mo 1.59 0.07 7.81; Mo -3.14 2.18 7.10; Mo 3.16 2.18 7.13; Mo -6.29 -3.47 4.32; Mo -4.71 -2.76 6.42; Mo 4.74 -2.76 6.43; Mo -6.29 -0.65 5.77; Mo 0.04 2.82 -8.11; Mo -6.26 -2.82 -5.23; Mo 0.01 -2.03 8.46; Mo -4.68 -2.09 -7.34; Mo 4.77 -2.08 -7.32; Mo 1.62 0.75 -8.81; Mo -1.53 0.75 -8.84; Mo -3.10 2.82 -8.09; Mo 3.19 2.82 -8.06; Mo -6.26 0.02 -6.65; Mo -4.71 0.07 7.85; Mo 4.74 0.06 7.86; Mo -3.14 -2.04 8.50; Mo 3.16 -2.04 8.52; Mo 0.05 -1.38 -9.49; Mo -1.56 2.87 9.20; Mo -6.29 2.18 7.16; Mo 1.59 2.87 9.22; Mo 0.01 0.78 9.92; Mo -4.68 0.74 -8.78; Mo 4.77 0.74 -8.77; Mo -3.12 -1.38 -9.47; Mo 3.22 -1.37 -9.45; Mo -3.14 0.78 9.95; Mo 3.16 0.78 9.97; Mo -6.25 2.82 -8.05; Mo -4.72 2.86 9.25; Mo -1.55 -1.35 10.58; Mo 1.57 -1.34 10.60; Mo 4.74 2.86 9.27; Mo -6.29 -2.04 8.56; Mo 1.67 -3.50 -10.15; Mo -1.54 -3.49 -10.24; Mo 0.02 1.54 -11.11; Mo -6.27 -1.38 -9.43; Mo 3.17 1.48 -11.04; Mo -3.07 1.50 -11.08; Mo 1.65 -0.71 -11.49; Mo -1.55 -0.75 -11.51; Mo -4.70 -3.51 -10.06; Mo 4.77 -3.52 -10.03; Mo -4.70 -1.35 10.63; Mo 0.01 -3.50 11.18; Mo 4.73 -1.36 10.64; Mo -6.29 0.78 10.01; Mo -3.12 -3.49 11.22; Mo 3.11 -3.48 11.30; Mo -1.58 1.45 12.17; Mo 1.62 1.48 12.20; Mo -4.72 -0.71 -11.48; Mo 4.78 -0.67 -11.47; Mo 0.01 -0.67 12.63; Mo -6.24 1.45 -11.01; Mo -3.10 -0.71 12.63; Mo 3.14 -0.71 12.64; Mo 1.14 -3.13 -12.65; Mo -4.75 1.50 12.24; Mo 4.76 1.54 12.27; Mo -1.42 -3.13 -12.81; Mo 3.64 -3.13 -12.39; Mo -6.28 -3.47 11.39; Mo -3.91 -3.22 -12.52; Mo 6.21 -3.13 -12.23; Mo -6.27 -0.75 12.66"}, "run_times": ["relaxations with the learned potential PET-MAD, which propose the guest's sites, 3 runs (128 to 146 atoms): 79 to 184 s each on 16 vCPUs (AMD EPYC, Intel Xeon).", "r²SCAN relaxation, 19 runs (128 to 146 atoms): 177 to 2,080 s each on 8 vCPUs (AMD EPYC, Intel Xeon).", "r²SCAN single point, with a search for lower electronic states, in the DFT code, 8 runs (128 to 146 atoms): 340 to 3,054 s each on 16 vCPUs (AMD EPYC, Intel Xeon, Intel Xeon 6975P-C).", "r²SCAN single point, with a search for lower electronic states, in the DFT code, 2 runs (128 to 146 atoms): 45 to 79 s each on one H100.", "PBEsol stresses of the perfect crystal, for its lattice, in the DFT code (1 atoms): 5 s on 16 vCPUs (AMD EPYC).", "PBEsol single point, with a search for lower electronic states, in the DFT code, 2 runs (128 atoms): 23 to 25 s each on one H200.", "RPBE stresses of the perfect crystal, for its lattice, in the DFT code (1 atoms): 4 s on 16 vCPUs (AMD EPYC).", "RPBE single point, with a search for lower electronic states, in the DFT code, 3 runs (128 to 146 atoms): 21 to 34 s each on one H100.", "RPBE single point, with a search for lower electronic states, in the DFT code (128 atoms): 15 s on one H200.", "r²SCAN single point, with a search for lower electronic states, in the DFT code (146 atoms): 43 s on one H200.", "PBEsol single point, with a search for lower electronic states, in the DFT code, 2 runs (146 atoms): 407 to 590 s each on 16 vCPUs (AMD EPYC, Intel Xeon).", "RPBE single point, with a search for lower electronic states, in the DFT code, 2 runs (146 atoms): 718 to 1,262 s each on 16 vCPUs (Intel Xeon).", "r²SCAN relaxation (146 atoms): 13 s on one H200.", "r²SCAN relaxation, 4 runs (146 to 147 atoms): 333 to 548 s each on 16 vCPUs (AMD EPYC, Intel Xeon).", "r²SCAN single point, with a search for lower electronic states, in the DFT code, in which at least one calculation stopped for want of memory, 2 runs: 169 to 556 s each on 16 vCPUs (AMD EPYC, Intel Xeon).", "r²SCAN single point, with a search for lower electronic states, in the DFT code, 2 runs (146 atoms): 991 to 1,640 s each on 32 vCPUs (Intel Xeon).", "PBEsol single point, with a search for lower electronic states, in the DFT code, 2 runs (146 atoms): 34 to 38 s each on one H100."]}